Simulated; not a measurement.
{"formula": "Fr2RbHg2F7", "space_group": "I4/mmm", "property": "effective masses", "method": {"name": "r²SCAN without spin–orbit coupling or phonons, as the bare bands' conductivity masses, averaged over each edge's carriers at 300 K", "program": "The DFT code and BoltzTraP2 26.3.1", "known_error": "In our tests against HSE06 with spin–orbit coupling, r²SCAN's mean masses were 8% off for the electrons of 12 semiconductors and 13% off for the holes of nine, which were mostly too light."}, "notes": ["A carrier's mass is the harmonic mean over directions.", "The distance to the next band is the least at one k-point, among the states within 0.1 eV of the edge.", "Spin–orbit coupling on its heavy atoms can change the masses markedly.", "Values are capped at 50 mₑ. A heavier mass is only rough, and the interpolation's noise can make it far too light.", "Coordinates of k are in the reciprocal axes of the conventional cell.", "The remaining notes are on the crystal's structure and ground state.", "Nearly all the compounds of Fr from which the hull is built are copies of like elements' compounds, so a missing competing phase is likelier than usual.", "The gap of a halide in r²SCAN is typically 25 to 35% too narrow, by our tests.", "With spin–orbit coupling a gap in r²SCAN is usually too narrow, so it needn't be nearer the real one than the gap without."], "caution": "Some of these results are doubtful; see the notes after them.", "structure": {"cell": {"a": 4.611, "c": 23.809}, "sites": [["Fr", "4e", 0, 0, 0.1822], ["Rb", "2a", 0, 0, 0], ["Hg", "4e", 0, 0, 0.4054], ["F", "2b", 0, 0, 0.5], ["F", "4e", 0, 0, 0.3106], ["F", "8g", 0, 0.5, 0.0895]], "relaxed_in": "r²SCAN", "starting_structure": "a guess, made by putting other elements into another crystal's structure, with its cell estimated from like compounds, by learned potentials and a fit to DFT's volumes"}, "values": {"electron_mass_mₑ": 0.48, "electron_masses_by_direction_mₑ": {"in the ab plane": 0.45, "along c": 0.55}, "electron_density_of_states_mass_mₑ": 0.47, "effective_density_of_conduction_states_at_300_K_per_cm3": 8.1e+18, "conduction_bottom_at": "Γ", "distance_to_the_next_conduction_band_eV": 1.28, "hole_mass_mₑ": 1.8, "hole_masses_by_direction_mₑ": {"in the ab plane": 1.2, "along c": "over 50"}, "hole_density_of_states_mass_mₑ": 12, "effective_density_of_valence_states_at_300_K_per_cm3": 9.9e+20, "valence_top_at": "zone-boundary point k = (0.5, 0.5, 0)", "distance_to_the_next_valence_band_eV": 0.0}, "ground_state": {"method": "r²SCAN", "program": "dft", "energy_above_hull_meV_per_atom": 7, "magnetic_order": "none"}, "notes_on_the_results": {"notes": ["Holes, whose edge lies at the zone-boundary point k = (0.5, 0.5, 0): 1.22 mₑ in the ab plane and 2300 along c, with a harmonic mean of 1.82. Their density-of-states mass, with all bands and valleys, is 11.6 mₑ. Two bands meet at the edge, to within 5 meV.", "HSE06 puts the valence top at zone-boundary point k = (0.5, 0.5, 0.5), so the holes' masses may differ from these."]}, "run_times": {"this_property": ["r²SCAN single point with band energies, 2 runs (12 atoms, 49 k-points): 11 s (bands at 1 k-point) and 23 s (bands at 30 k-points) on 4 vCPUs (Intel Xeon).", "r²SCAN single point with band energies, 5 runs (12 atoms, 49 k-points): from 13 s (bands at 95 k-points) to 37 s (bands at 320 k-points) on 16 vCPUs (Intel Xeon), summing to 2.5 min.", "BoltzTraP2, band interpolation and Boltzmann transport (12 atoms, 4 bands, 518 irreducible k-points): 15 s on 4 vCPUs (Intel Xeon).", "Together these used 44 vCPU-minutes."]}}